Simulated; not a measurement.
{"material": "R-3c Al₂O₃(01-12) on P-1 Ca₂V₂O₇(100)", "family": "junctions of semiconductors and insulators", "design": {"substrate": "Ca2V2O7", "film": "Al2O3", "fit": 1}, "method": "One abrupt interface between two stoichiometric slabs in vacuum, at 0 K, with the film strained to the substrate. Indices are on the axes of each space group's standard setting. Each crystal was relaxed beforehand in r²SCAN+rVV10 in VASP. The learned potential PET-MAD ranked its faces and endings, and with D3 chose the arrangement, and but for magnetic metals and some other magnets set the film's thinning and inner displacements and each slab's far face, which DFT holds as they are. r²SCAN+rVV10 in our DFT code (PAW, 480 eV, dipole correction) relaxed up to 6 Å on each side of the interface, and the same atoms of each slab alone, for up to three pairs of endings. The values are those of the pair with the highest work of separation less the cost of its two cuts, which is the potential's less what the bare slabs gain in DFT. Band edges are those of the unstrained bulk crystals in HSE06, plus any spin–orbit shift from r²SCAN in VASP, lined up by the atoms' potentials in each slab's middle, and followed to the interface along any field there.", "check_against_measurements": {"summary": "The valence offsets were compared with published measurements on 103 pairs, whatever face was measured, and the conduction offsets on 40, many of them derived from measured gaps. They were 0.91 and 0.93 eV off (root mean square). Half of the valence offsets were within 0.38 eV, but 19 missed by over 1 eV, and the worst by 3.9 eV. Sorted afterwards, those with a face that is said to be made neutral by a partly filled plane, or with a warning of a field, did no better than predicting no change, and those with a gap of over 6 eV were about 1.2 eV off. The work and the dipole are unchecked. About a fifth of the library was added after this comparison: most of its magnets, ordered alloys and semimetals, every crystal of over 24 atoms, and those with Pr, Nd or a noble gas.", "properties": {"valence offset": {"bar": "missed, with a mean error in a change of 0.92 eV, against a bar of 0.35 and 1.76 for predicting no change", "least_change_taken_as_resolved": "0.95 eV"}, "conduction offset": {"bar": "missed, with a mean error in a change of 0.70 eV, against a bar of 0.35 and 1.42 for predicting no change", "least_change_taken_as_resolved": "0.95 eV"}}}, "known_limit": "Our DFT code often warns that a k-mesh, which is shifted off Γ, lacks the crystal's symmetry. For 107 bulk crystals with that warning, the HSE06 gaps were within 0.1 eV of VASP's. Its effect on the slabs is untested.", "warnings": ["Nothing tests how far the two crystals would react in time, or whether this interface could be grown. Other faces, endings or oxygen contents can give very different values."], "substrate": {"formula": "Ca2V2O7", "space_group": "P-1", "lattice_lengths_A": [6.649, 6.915, 6.995], "face": "(100)", "cells_in_the_ending": 1, "outer_planes_before_relaxing": "O, O₂ at 0.7 Å, Ca₂VO at 1.2 Å, V at 1.6 Å", "on_the_relaxed_bare_face": "each element's outermost atom lies at a depth of 0.0 Å for O, 1.1 Å for Ca and 1.1 Å for V", "hse06_gap_eV": 4.51, "r2scan_rvv10_gap_without_spin_orbit_coupling_eV": 3.19, "spin_orbit_coupling_included": false, "bare_ionisation_energy_eV": 8.04, "bare_electron_affinity_eV": 3.53}, "film": {"formula": "Al2O3", "space_group": "R-3c", "lattice_lengths_A": [4.749, 4.749, 12.952], "face": "(01-12)", "cells_in_the_ending": 1, "outer_planes_before_relaxing": "O₂, Al₂ at 0.4 Å, O₂ at 1.1 Å, Al₂ at 1.8 Å", "on_the_relaxed_bare_face": "each element's outermost atom lies at a depth of 0.0 Å for O and 0.4 Å for Al", "note": "The lattice lengths are the unstrained crystal's, and the bare levels the strained film's.", "hse06_gap_eV": 8.2, "r2scan_rvv10_gap_without_spin_orbit_coupling_eV": 7.18, "spin_orbit_coupling_included": false, "bare_ionisation_energy_eV": 8.25, "bare_electron_affinity_eV": 0.06}, "fit": "2 cells of Al₂O₃(01-12) on 1 of Ca₂V₂O₇(100), with [2-201] along [010], in 48.3 Å² and 188 atoms; the film is strained by +0.3% and −1.0% in the plane and +0.4% along its normal", "values": {"valence_offset_eV": 0.78, "conduction_offset_eV": 4.47, "work_of_separation_J_per_m2": 1.43, "shortest_distance_across_A": 1.87, "interface_dipole_eV": 0.99, "alignment": "staggered (type II), with the lower conduction edge in Ca₂V₂O₇ and the higher valence edge in Al₂O₃"}, "standard_errors": {}, "definitions": {"valence_offset_eV": "The film's valence edge less the substrate's.", "conduction_offset_eV": "The film's conduction edge less the substrate's.", "work_of_separation_J_per_m2": "The energy to part the interface into two relaxed slabs, with the film still strained.", "shortest_distance_across_A": "The shortest distance between an atom of the substrate and one of the film.", "interface_dipole_eV": "How far joining raises the film's levels against the substrate's, from where a common vacuum level puts them."}, "search": ["the learned potential PET-MAD, with D3's dispersion, relaxed 32 placings, and has a work of separation of 1.59 J/m² for this one", "Ca₂V₂O₇ ends, before relaxing and in one cell of its face, in O, O₂ at 0.7 Å, Ca₂VO at 1.2 Å, V at 1.6 Å", "Al₂O₃ ends, before relaxing and in one cell of its face, in O₂, Al₂ at 0.4 Å, O₂ at 1.1 Å, Al₂ at 1.8 Å"], "other_endings": [], "bonding": "shortest distance across 1.87 Å (Al–O, the film's atom first); contacts within 1.17 times their covalent radii and 0.7 Å of both atoms' shortest: Al–O 6.2 per nm² at 1.87–2.00 Å, O–Ca 8.3 per nm² at 2.30–2.83 Å", "structure": {"cell_A": [[6.915, 0.0, 0.0], [0.481, 6.979, 0.0], [0.0, 0.0, 53.76]], "symbols": "O O O V Ca Ca O V O O O O O O V O Ca Ca V O O O O O O V Ca Ca O V O O O O O O V O Ca Ca V O O O O O O V Ca Ca O V O O O O O O V O Ca Ca V O O O O O O V Ca Ca O V O O O O O O V O Ca Ca V O O O O O Al Al O O Al Al O O O O Al Al O O Al Al O O O O Al Al O O Al Al O O O O Al Al O O Al Al O O O O Al Al O O Al Al O O O O Al Al O O Al Al O O O O Al Al O O Al Al O O O O Al Al O O Al Al O O O O Al Al O O Al Al O O O O Al Al O O Al Al O O", "substrate_atoms": 88, "positions_from_the_learned_potential_A": [[3.12, 6.96, 6.7], [1.13, 4.56, 7.28], [6.56, 6.93, 7.51], [2.85, 1.15, 7.83], [6.19, 2.27, 7.86], [3.4, 4.82, 7.77], [3.9, 2.44, 7.39], [7.05, 5.51, 8.23], [5.67, 4.49, 8.6], [1.4, 1.73, 8.48], [3.52, 0.09, 9.17], [1.08, 5.94, 9.69], [3.14, 4.28, 9.96], [5.64, 1.74, 10.15], [4.38, 0.66, 10.58], [0.65, 3.53, 10.84], [0.96, 1.13, 10.79], [5.22, 4.01, 10.95], [1.84, 4.68, 10.95], [5.47, 6.33, 11.44], [3.27, 1.52, 11.5], [1.59, 6.16, 12.1], [2.76, 4.13, 12.52], [0.61, 1.79, 13.15], [5.83, 3.98, 13.24], [2.43, 5.57, 13.65], [5.95, 6.31, 13.7], [2.92, 2.14, 13.75], [3.63, 6.71, 13.81], [6.43, 2.65, 14.11], [5.12, 1.58, 14.49], [1.1, 5.86, 14.63], [3.22, 4.28, 14.99], [0.33, 3.13, 15.57], [2.45, 1.55, 15.93], [5.34, 5.83, 16.07], [4.03, 4.76, 16.45], [6.84, 0.69, 16.74], [0.62, 5.27, 16.81], [4.51, 1.1, 16.86], [1.12, 1.83, 16.91], [4.64, 3.43, 17.32], [2.94, 5.62, 17.41], [0.78, 3.28, 18.04], [1.96, 1.25, 18.46], [7.2, 5.89, 19.08], [5.02, 1.1, 19.18], [1.62, 2.7, 19.59], [5.15, 3.43, 19.64], [2.6, 6.24, 19.69], [2.82, 3.84, 19.75], [6.11, 6.75, 20.05], [4.8, 5.68, 20.43], [0.29, 2.98, 20.57], [2.41, 1.4, 20.92], [6.44, 0.25, 21.51], [2.13, 5.65, 21.86], [4.54, 2.95, 22.01], [3.23, 1.88, 22.39], [6.51, 4.8, 22.68], [6.73, 2.39, 22.75], [4.18, 5.2, 22.8], [0.79, 5.94, 22.85], [3.83, 0.55, 23.26], [2.13, 2.74, 23.35], [6.89, 0.4, 23.98], [1.63, 5.35, 24.4], [6.48, 3.03, 25.12], [4.75, 5.15, 25.09], [1.32, 6.8, 25.53], [4.34, 0.48, 25.6], [1.87, 3.4, 25.56], [1.98, 1.01, 25.69], [5.29, 3.83, 25.97], [4.01, 2.75, 26.22], [6.91, 6.91, 26.56], [2.4, 5.57, 26.75], [5.76, 4.15, 27.68], [1.41, 2.92, 27.8], [3.92, 0.39, 28.02], [2.98, 6.34, 28.22], [6.23, 2.02, 29.55], [6.47, 6.68, 28.97], [3.52, 2.83, 28.79], [6.99, 3.31, 28.71], [3.3, 5.11, 29.41], [1.32, 0.34, 28.71], [0.51, 4.58, 29.68], [1.07, 6.96, 47.06], [1.86, 2.34, 47.05], [5.85, 0.45, 46.65], [2.22, 0.66, 46.65], [4.0, 0.87, 46.14], [2.98, 5.72, 46.13], [1.21, 6.01, 45.36], [4.64, 6.03, 45.36], [2.76, 3.23, 44.92], [1.53, 0.82, 44.91], [4.22, 6.62, 43.63], [1.75, 5.54, 43.63], [2.06, 0.32, 43.25], [2.3, 3.82, 43.25], [0.27, 0.63, 42.54], [2.49, 1.98, 42.54], [4.4, 5.78, 41.82], [0.94, 5.78, 41.82], [2.72, 6.47, 41.47], [4.71, 0.56, 41.47], [0.5, 6.37, 40.12], [1.25, 1.82, 40.12], [2.05, 3.57, 39.77], [1.81, 0.08, 39.77], [3.48, 0.39, 39.05], [2.47, 5.23, 39.05], [3.9, 2.05, 38.34], [4.14, 5.54, 38.34], [2.23, 2.74, 37.98], [1.0, 0.32, 37.98], [3.71, 6.13, 36.63], [4.45, 1.58, 36.63], [2.03, 6.82, 36.28], [1.79, 3.33, 36.28], [6.68, 0.16, 35.59], [1.98, 1.5, 35.6], [3.88, 5.29, 34.83], [3.65, 1.8, 34.87], [2.21, 5.99, 34.49], [4.2, 0.07, 34.48], [3.18, 2.42, 33.24], [0.74, 1.33, 33.17], [1.51, 3.12, 32.77], [1.75, 6.57, 32.75], [3.43, 6.87, 31.99], [1.96, 4.76, 32.03], [3.31, 1.63, 31.62], [3.67, 5.01, 31.23], [1.73, 2.19, 31.02], [0.82, 6.81, 31.09], [4.28, 3.47, 47.06], [5.55, 5.83, 47.05], [2.63, 3.94, 46.65], [5.91, 4.15, 46.65], [0.78, 4.36, 46.14], [6.2, 2.24, 46.13], [4.42, 2.52, 45.36], [0.94, 2.54, 45.36], [6.46, 6.72, 44.92], [5.23, 4.31, 44.91], [0.52, 3.13, 43.63], [4.97, 2.05, 43.63], [5.76, 3.81, 43.25], [5.52, 0.33, 43.25], [3.97, 4.12, 42.54], [6.18, 5.47, 42.54], [0.7, 2.29, 41.82], [4.15, 2.29, 41.82], [5.94, 2.98, 41.47], [1.49, 4.05, 41.47], [3.72, 2.88, 40.12], [4.95, 5.3, 40.12], [5.26, 0.08, 39.77], [5.51, 3.57, 39.77], [7.17, 3.88, 39.05], [5.69, 1.74, 39.05], [0.68, 5.54, 38.34], [0.44, 2.05, 38.34], [5.92, 6.22, 37.98], [4.7, 3.81, 37.98], [6.92, 2.64, 36.63], [1.24, 5.06, 36.63], [5.25, 3.33, 36.28], [5.49, 6.82, 36.28], [3.47, 3.65, 35.6], [5.67, 4.99, 35.59], [0.19, 1.8, 34.84], [0.43, 5.3, 34.86], [5.43, 2.5, 34.5], [0.98, 3.57, 34.51], [6.89, 5.86, 33.2], [4.42, 4.81, 33.16], [5.23, 6.53, 32.74], [5.01, 3.11, 32.77], [6.67, 3.38, 32.05], [5.13, 1.25, 32.05], [7.08, 5.1, 31.43], [6.91, 1.56, 31.34], [5.4, 5.68, 31.02], [4.1, 3.22, 31.03]], "relaxed_positions_A": [[3.12, 6.96, 6.7], [1.13, 4.56, 7.28], [6.56, 6.93, 7.51], [2.85, 1.15, 7.83], [6.19, 2.27, 7.86], [3.4, 4.82, 7.77], [3.9, 2.44, 7.39], [7.05, 5.51, 8.23], [5.67, 4.49, 8.6], [1.4, 1.73, 8.48], [3.52, 0.09, 9.17], [1.08, 5.94, 9.69], [3.14, 4.28, 9.96], [5.64, 1.74, 10.15], [4.38, 0.66, 10.58], [0.65, 3.53, 10.84], [0.96, 1.13, 10.79], [5.22, 4.01, 10.95], [1.84, 4.68, 10.95], [5.47, 6.33, 11.44], [3.27, 1.52, 11.5], [1.59, 6.16, 12.1], [2.76, 4.13, 12.52], [0.61, 1.79, 13.15], [5.83, 3.98, 13.24], [2.43, 5.57, 13.65], [5.95, 6.31, 13.7], [2.92, 2.14, 13.75], [3.63, 6.71, 13.81], [6.43, 2.65, 14.11], [5.12, 1.58, 14.49], [1.1, 5.86, 14.63], [3.22, 4.28, 14.99], [0.33, 3.13, 15.57], [2.45, 1.55, 15.93], [5.34, 5.83, 16.07], [4.03, 4.76, 16.45], [6.84, 0.69, 16.74], [0.62, 5.27, 16.81], [4.51, 1.1, 16.86], [1.12, 1.83, 16.91], [4.64, 3.43, 17.32], [2.94, 5.62, 17.41], [0.78, 3.28, 18.04], [1.96, 1.25, 18.46], [7.2, 5.89, 19.08], [5.02, 1.1, 19.18], [1.62, 2.7, 19.59], [5.15, 3.43, 19.64], [2.6, 6.24, 19.69], [2.82, 3.84, 19.75], [6.11, 6.75, 20.05], [4.8, 5.68, 20.43], [0.29, 2.98, 20.57], [2.41, 1.4, 20.92], [6.44, 0.25, 21.51], [2.13, 5.65, 21.86], [4.54, 2.95, 22.01], [3.23, 1.88, 22.39], [6.51, 4.8, 22.68], [6.73, 2.39, 22.75], [4.18, 5.2, 22.8], [0.79, 5.94, 22.85], [3.83, 0.55, 23.26], [2.13, 2.74, 23.35], [6.89, 0.4, 23.98], [1.63, 5.35, 24.4], [6.48, 3.05, 25.08], [4.75, 5.18, 25.08], [1.33, 6.79, 25.55], [4.35, 0.49, 25.62], [1.87, 3.39, 25.59], [1.98, 1.02, 25.67], [5.29, 3.84, 25.95], [4.01, 2.76, 26.18], [6.91, 6.94, 26.56], [2.38, 5.58, 26.74], [5.79, 4.17, 27.64], [1.42, 2.92, 27.8], [3.92, 0.39, 28.02], [2.98, 6.34, 28.22], [6.22, 2.03, 29.53], [6.46, 6.69, 29.01], [3.48, 2.82, 28.86], [6.99, 3.32, 28.7], [3.29, 5.12, 29.41], [1.31, 0.33, 28.7], [0.51, 4.59, 29.67], [1.06, 6.96, 47.07], [1.85, 2.35, 47.06], [5.85, 0.46, 46.65], [2.21, 0.67, 46.65], [4.0, 0.88, 46.15], [2.98, 5.73, 46.14], [1.21, 6.02, 45.37], [4.64, 6.04, 45.36], [2.76, 3.24, 44.92], [1.53, 0.83, 44.92], [4.21, 6.63, 43.64], [1.75, 5.55, 43.64], [2.06, 0.33, 43.25], [2.3, 3.82, 43.26], [0.27, 0.64, 42.54], [2.48, 1.99, 42.54], [4.39, 5.79, 41.83], [0.93, 5.79, 41.83], [2.72, 6.47, 41.47], [4.71, 0.57, 41.47], [0.5, 6.38, 40.13], [1.25, 1.83, 40.12], [2.05, 3.58, 39.77], [1.8, 0.09, 39.77], [3.47, 0.4, 39.06], [2.47, 5.24, 39.06], [3.9, 2.06, 38.34], [4.14, 5.55, 38.34], [2.22, 2.75, 37.99], [1.0, 0.33, 37.99], [3.71, 6.14, 36.64], [4.45, 1.58, 36.64], [2.03, 6.83, 36.28], [1.79, 3.34, 36.29], [6.68, 0.16, 35.58], [1.97, 1.51, 35.58], [3.88, 5.3, 34.84], [3.65, 1.81, 34.89], [2.2, 6.0, 34.48], [4.19, 0.08, 34.47], [3.17, 2.43, 33.23], [0.73, 1.35, 33.16], [1.51, 3.13, 32.79], [1.75, 6.58, 32.76], [3.42, 6.87, 31.98], [1.95, 4.76, 32.02], [3.31, 1.63, 31.62], [3.67, 5.02, 31.26], [1.73, 2.19, 30.99], [0.81, 6.82, 31.08], [4.28, 3.48, 47.07], [5.55, 5.84, 47.06], [2.63, 3.95, 46.65], [5.91, 4.16, 46.65], [0.78, 4.37, 46.15], [6.2, 2.24, 46.14], [4.42, 2.53, 45.37], [0.94, 2.55, 45.36], [6.46, 6.73, 44.92], [5.22, 4.32, 44.92], [0.51, 3.14, 43.64], [4.97, 2.06, 43.64], [5.76, 3.82, 43.25], [5.52, 0.34, 43.26], [3.97, 4.13, 42.54], [6.18, 5.48, 42.54], [0.7, 2.3, 41.83], [4.15, 2.3, 41.83], [5.94, 2.99, 41.47], [1.49, 4.06, 41.47], [3.72, 2.89, 40.13], [4.95, 5.31, 40.12], [5.26, 0.09, 39.77], [5.5, 3.58, 39.77], [7.17, 3.89, 39.06], [5.69, 1.75, 39.06], [0.68, 5.55, 38.34], [0.44, 2.06, 38.34], [5.92, 6.23, 37.99], [4.69, 3.81, 37.99], [6.92, 2.65, 36.64], [1.23, 5.07, 36.64], [5.25, 3.34, 36.28], [5.49, 6.83, 36.29], [3.46, 3.65, 35.58], [5.67, 5.0, 35.58], [0.19, 1.81, 34.86], [0.42, 5.31, 34.87], [5.42, 2.5, 34.49], [0.98, 3.58, 34.5], [6.89, 5.86, 33.19], [4.42, 4.82, 33.15], [5.22, 6.54, 32.75], [5.0, 3.11, 32.78], [6.66, 3.38, 32.04], [5.13, 1.25, 32.04], [7.07, 5.11, 31.43], [6.9, 1.58, 31.35], [5.4, 5.69, 31.01], [4.1, 3.23, 31.03]], "largest_force_eV_per_A": 0.014}, "run_times": ["structure search with the learned potential PET-MAD and D3 (188 atoms): 600 s on 16 vCPUs (AMD EPYC).", "r²SCAN+rVV10 potentials and edges of a bulk crystal in our DFT code, 2 runs (10 to 22 atoms): 8 s each on 16 vCPUs (AMD EPYC).", "HSE06 band edges of a bulk crystal in our DFT code (22 atoms): 12 s on 60 vCPUs (AMD EPYC).", "HSE06 band edges of a bulk crystal in our DFT code (10 atoms): 20 s on 16 vCPUs (Intel Xeon).", "r²SCAN+rVV10 relaxation of a slab in our DFT code, 3 runs (88 to 188 atoms): 36 to 326 s each on 16 vCPUs (Intel Xeon).", "r²SCAN+rVV10 single point of a slab in our DFT code, 3 runs (88 to 188 atoms): 67 to 267 s each on 16 vCPUs (Intel Xeon)."]}